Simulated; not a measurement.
{"property": "binding of a point defect to a dislocation", "host": "Al", "host_structure": "fcc", "dislocation": "1/2⟨110⟩ 60° dislocation", "burgers_vector": "1/2⟨110⟩, 2.84 Å long", "line": "⟨110⟩", "glide_plane": "{111}", "defect": "Ag in place of Al", "series": ["Substitutes for Al, and its vacancy, at the 1/2⟨110⟩ 60° dislocation in Al, by defect", "Ag in place of Al at the dislocations of Al, by dislocation", "Substitutional Ag at the 1/2⟨110⟩ 60° dislocation in fcc elements, by host"], "definition": "The defect's energy in the perfect crystal less that at its best place found at the core, each over the same cell without it, so that a positive value means attraction. The defect is defined by the atoms added and removed, and may take any shape.", "cell": "A periodic cell of 630 atoms, 8.5 Å long along the line, has two straight dislocations of opposite sign. Each lies 24 Å from the nearest other, and the cell was strained to cancel its mean normal stresses across the line, which leaves shear stresses of up to 0.4 GPa. Like dislocations repeat every 43 Å on a glide plane, which makes a split or spread core narrower than a lone one. One dislocation takes the defect.", "method": "Plane-wave PAW DFT in our DFT code, at 0 K, with no vibrations or spin–orbit coupling. Every run has a cutoff of 330 eV (the middle of its fade, and below the program's default for many elements) and Gaussian smearing of 0.25 eV. PBEsol relaxed the structures, at its own lattice. The values in r²SCAN and RPBE are single points on those, scaled to each one's own volume. Each supercell's energy follows our DFT code's search for lower electronic states, magnetic ones included. The reference is a perfect supercell of 243 atoms with the same length along the line. Forces are under 0.02 eV/Å, with the atoms over 11 Å across the line from the defect held, on a 1×1×2 k-mesh that is shifted by a quarter step. Half-shifted meshes of 2×2×7 and 3×3×7 in the two cells, run from the same moments with no new search, change PBEsol's binding by +0.05 eV, which is added to each method's value. They also decide between places within 0.08 eV.", "search": "At the core the learned potential PET-MAD made 39 relaxations, from unlike sites and from random leaps. DFT relaxed 5 structures: the lowest of those and some sites picked for their strain or bonding. The perfect crystal was searched likewise, with 1 in DFT.", "known_errors": "This kind of calculation narrowly missed its check against measurements. r²SCAN gave 9 of 13 bindings within a factor of 1.5 (median error 18%), while H in Al, N in Fe, O in Ta and Ag in Al were 36 to 70% too weak. Differences between like cases had 13 of 16 signs right, but a median error of 53%, where 50% was allowed. That covers only the hosts Al, Fe, Ni, Cu, Ag, Ta and W. In a test with embedded-atom potentials, this cell bound a vacancy 15% more strongly in Al and 26% more strongly in Cu than a cell over twice as wide. In 5 DFT repeats, a line at least half as long again changed the binding by 0.015 eV (3%) on average. In 11 random cases, a search twice as wide and from another seed changed none by over 0.03 eV (3%). On nine bindings in Al, Cu, Mo and W, eight of them in smaller cells, r²SCAN in VASP differed by 0.012 eV (2%) on average, and by at most 0.035 eV (9%). On 27 in Al, Nb and Ta it differed by 0.029 eV (4%) on average, and most for Fe, whose moments differed too: by 0.12 eV (14%) in Ta, and by 0.23 eV in Nb, where our DFT code found no binding. In 58 tests of r²SCAN, PBEsol and RPBE on small cells, these settings gave forces within 0.5% of those at 600 eV with the default cores.", "binding_energy_eV": {"PBEsol": 0.05, "r²SCAN": 0.07, "RPBE": 0.08}, "agreement": "All find attraction. They span 0.03 eV, or 45% of their mean size.", "by_place": {"about": "PBEsol's binding at each unlike place that it relaxed, on the relaxations' mesh, plus the finer meshes' change of the best place's binding. So the other rows can be 0.1 eV off.", "columns": ["x from the core's middle (Å)", "y", "the clean site's volume (% over the crystal's)", "nearest atoms", "binding (eV)"], "rows": [[5.5, 1.5, 5.2, "12 Al at 2.73–3.39 Å", 0.05], [-2.6, -1.0, -2.3, "11 Al at 2.69–2.93 Å", 0.04], [-2.7, 1.4, 8.2, "12 Al at 2.72–3.29 Å", 0.02], [6.2, -12.6, -0.1, "12 Al at 2.81–2.86 Å", 0.0, "between the dislocations"], [-1.9, -3.4, -2.6, "12 Al at 2.75–2.97 Å", -0.04]]}, "structures_in_PBEsol": {"about": "Of the main states. Atoms are given in Å from the guest, with z along the line, and at the core y normal to {111}. The crystal's nearest neighbours are 2.84 Å apart. A Löwdin charge depends on its basis, and suits only a comparison of the two places.", "clean_core": {"atoms_unlike_the_crystal's_by_common_neighbour_analysis_in_2.84_ang_of_line": {"hcp": 4, "other": 4}}, "at_the_core": {"ang_from_the_core's_middle": 5.7, "side": "away from the extra half-plane (stretched)", "clean_site's_Voronoi_volume_percent_over_the_crystal's": 5.2, "nearest_atoms": "12 Al at 2.73–3.39 Å", "ang_off_its_site": 0.16, "host_atoms_that_moved_over_0.3_bonds": 0, "Lowdin_charge_e": 0.8, "moment_added_to_the_cell_muB": 0.0, "atoms": ["Ag 0.00 0.00 0.00", "Al -1.15 -2.44 0.45", "Al -1.07 2.17 1.29", "Al 1.54 2.28 -0.05", "Al 0.01 -0.07 2.79", "Al 1.20 -2.34 -1.11", "Al -2.73 -0.09 0.86", "Al -0.01 -0.06 -2.86", "Al -1.08 2.15 -1.56", "Al 2.56 0.04 -1.38", "Al 2.56 0.02 1.47", "Al 1.23 -2.39 1.74", "Al -2.74 -0.11 -2.00", "Al -1.17 -2.48 -2.40", "Al 1.54 2.28 2.79", "Al 1.53 2.28 -2.90"]}, "in_the_perfect_crystal": {"nearest_atoms": "12 Al at 2.84–2.85 Å", "ang_off_its_site": 0.0, "host_atoms_that_moved_over_0.3_bonds": 0, "Lowdin_charge_e": 0.83, "moment_added_to_the_cell_muB": 0.0, "atoms": ["Ag 0.00 0.00 0.00", "Al 0.00 0.00 -2.84", "Al 0.00 0.00 2.84", "Al 1.65 2.32 0.00", "Al -0.82 2.32 -1.42", "Al -1.65 -2.32 0.00", "Al 0.82 -2.32 1.42", "Al -0.82 2.32 1.42", "Al 0.82 -2.32 -1.42", "Al 2.47 0.00 -1.42", "Al -2.47 0.00 1.42", "Al -2.47 0.00 -1.42", "Al 2.47 0.00 1.42", "Al 1.64 2.32 -2.84", "Al -1.64 -2.32 2.84", "Al 1.64 2.32 2.85", "Al -1.64 -2.32 -2.85", "Al -3.29 2.32 0.00", "Al 3.29 -2.32 0.00"]}}, "run_times": ["PBEsol relaxation of the host alone in the dipole's cell, with a search for lower electronic states, in our DFT code (630 atoms): 513 s on 32 vCPUs (AMD EPYC).", "a search of a defect's sites and shapes, with the learned potential PET-MAD, 2 runs (243 to 630 atoms): 64 to 92 s each on 16 vCPUs (Intel Xeon).", "PBEsol relaxation of the defect in the dipole's cell, with a search for lower electronic states, in our DFT code, 5 runs (630 atoms): 489 to 835 s each on 32 vCPUs (AMD EPYC).", "PBEsol single point of the host alone in the dipole's cell, on a finer mesh, in our DFT code (630 atoms): 22 s on one H100.", "PBEsol single point of the defect in the dipole's cell, on a finer mesh, in our DFT code, 3 runs (630 atoms): 24 to 25 s each on one H100.", "r²SCAN single point of the defect in the dipole's cell, with a search for lower electronic states, in our DFT code (630 atoms): 713 s on 32 vCPUs (AMD EPYC).", "r²SCAN single point of the host alone in the dipole's cell, with a search for lower electronic states, in our DFT code (630 atoms): 591 s on 32 vCPUs (AMD EPYC).", "RPBE single point of the defect in the dipole's cell, with a search for lower electronic states, in our DFT code (630 atoms): 467 s on 32 vCPUs (AMD EPYC).", "RPBE single point of the host alone in the dipole's cell, with a search for lower electronic states, in our DFT code (630 atoms): 409 s on 32 vCPUs (AMD EPYC).", "PBEsol relaxation of the host alone in the perfect supercell, with a search for lower electronic states, in our DFT code (243 atoms): 136 s on 8 vCPUs (AMD EPYC).", "PBEsol relaxation of the defect in the perfect supercell, with a search for lower electronic states, in our DFT code (243 atoms): 208 s on 8 vCPUs (AMD EPYC).", "PBEsol single point of the host alone in the perfect supercell, on a finer mesh, in our DFT code (243 atoms): 67 s on 32 vCPUs (AMD EPYC).", "PBEsol single point of the defect in the perfect supercell, on a finer mesh, in our DFT code (243 atoms): 104 s on 32 vCPUs (AMD EPYC).", "r²SCAN single point of the defect in the perfect supercell, with a search for lower electronic states, in our DFT code (243 atoms): 246 s on 8 vCPUs (AMD EPYC).", "r²SCAN single point of the host alone in the perfect supercell, with a search for lower electronic states, in our DFT code (243 atoms): 176 s on 8 vCPUs (AMD EPYC).", "RPBE single point of the defect in the perfect supercell, with a search for lower electronic states, in our DFT code (243 atoms): 152 s on 8 vCPUs (AMD EPYC).", "RPBE single point of the host alone in the perfect supercell, with a search for lower electronic states, in our DFT code (243 atoms): 156 s on 8 vCPUs (AMD EPYC)."]}